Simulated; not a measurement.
{"material": "P6₃/mmc Ru(0001) on I4/mmm Ba₂ZnN₂(110)", "family": "metals on semiconductors and insulators", "design": {"substrate": "Ba2ZnN2", "film": "Ru", "fit": 1}, "method": "One abrupt interface between two stoichiometric slabs in vacuum, at 0 K, with the film strained to the substrate. Indices are on the axes of each space group's standard setting. Each crystal was relaxed beforehand in r²SCAN+rVV10 in VASP. The learned potential PET-MAD ranked its faces and endings, and with D3 chose the arrangement, and but for magnetic metals and some other magnets set the film's thinning and inner displacements and each slab's far face, which DFT holds as they are. r²SCAN+rVV10 in our DFT code (PAW, 480 eV, dipole correction) relaxed up to 6 Å on each side of the interface, and the same atoms of each slab alone, for up to three pairs of endings. The values are those of the pair with the highest work of separation less the cost of its two cuts, which is the potential's less what the bare slabs gain in DFT. Band edges are those of the unstrained bulk crystals in HSE06, plus any spin–orbit shift from r²SCAN in VASP, lined up by the atoms' potentials in each slab's middle, and followed to the interface along any field there.", "check_against_measurements": {"summary": "The barriers were compared with published measurements on 249 pairs, whatever face was measured and with a pair's two barriers related by its measured gap, and were 0.45 eV off for electrons and 0.53 for holes (root mean square), with the largest misses on wide gaps. Their differences between two substrates under one metal beat predicting none, though for electrons only narrowly without the gaps of over 5 eV, but those between two metals on one substrate didn't: they were 0.44 eV off against 0.38, though 70% of those measured at 0.2 eV or more had the right sign. The works were compared with those of 62 pairs, mostly from liquid drops on ceramics or glass and then raised by 28% (the median by which the solid metals' calculated surface energies exceed their liquids' measured surface tensions), and were 0.76 J/m² too high on average, most of all on nitrides, SiC and diamond, and their differences were worse than predicting none (1.04 against 0.54 J/m²). The dipole is unchecked. Where two metals' barriers were calculated to differ by 0.65 eV or more, the measured difference was typically a third of that, so a ranking of metals is the calculation's, and may not hold in real contacts. The 25 electron barriers that were calculated at 0.6 eV or less, with 1.5 eV or more for holes, were 0.5 eV too low on average. About a fifth of the library was added after this comparison: most of its magnets, ordered alloys and semimetals, every crystal of over 24 atoms, and those with Pr, Nd or a noble gas. Eleven electron barriers with those metals, seven of them Cr's, were then 0.77 eV off, or 0.43 without Cr on BN, which was 2.2 eV too low. Three more were stopped unfinished.", "properties": {"electron barrier": {"bar": "missed, with an error in a change of substrate of 0.63 eV, against a bar of 0.40 and 1.31 for predicting no change", "least_change_taken_as_resolved": "0.65 eV"}, "hole barrier": {"bar": "missed, with an error in a change of substrate of 0.80 eV, against a bar of 0.40 and 1.71 for predicting no change", "least_change_taken_as_resolved": "0.8 eV"}}, "failed": {"a barrier's change between two metals on one substrate": "an error of 0.44 eV, against a bar of 0.40 and 0.38 for predicting no change", "work of separation": "an error in a change of 1.04 J/m², against a bar of 0.45 and 0.54 for predicting no change"}}, "known_limit": "Against measurements of liquid metals on crystals with a gap, this method's works of separation did worse than predicting no change. They are those of ideal, clean faces, and can be many times the measured ones, above all on diamond, SiC and nitrides. Our DFT code often warns that a k-mesh, which is shifted off Γ, lacks the crystal's symmetry. For 107 bulk crystals with that warning, the HSE06 gaps were within 0.1 eV of VASP's. Its effect on the slabs is untested.", "warnings": ["Nothing tests how far the two crystals would react in time, or whether this interface could be grown. Other faces, endings or oxygen contents can give very different values."], "caution": "Some of these results are doubtful; see the notes after them.", "substrate": {"formula": "Ba2ZnN2", "space_group": "I4/mmm", "lattice_lengths_A": [4.146, 4.146, 12.914], "face": "(110)", "cells_in_the_ending": 1, "outer_planes_before_relaxing": "Ba₂ZnN₂, Ba₂ZnN₂ at 2.9 Å", "on_the_relaxed_bare_face": "each element's outermost atom lies at a depth of 0.0 Å for Ba, 0.0 Å for Zn and 0.1 Å for N", "hse06_gap_eV": 1.18, "r2scan_rvv10_gap_without_spin_orbit_coupling_eV": 0.67, "spin_orbit_coupling_included": true, "bare_ionisation_energy_eV": 3.31, "bare_electron_affinity_eV": 2.12}, "film": {"formula": "Ru", "space_group": "P6_3/mmc", "lattice_lengths_A": [2.699, 2.699, 4.267], "face": "(0001)", "cells_in_the_ending": 1, "outer_planes_before_relaxing": "Ru, Ru at 2.1 Å", "note": "The lattice lengths are the unstrained crystal's, and the bare levels the strained film's.", "bare_work_function_eV": 5.13}, "fit": "12 cells of Ru(0001) on 2 of Ba₂ZnN₂(110), with [5-1-40] along [1-1-1], in 75.7 Å² and 152 atoms; the film is strained by +1.2% and −1.2% in the plane and +0.2% along its normal", "values": {"electron_barrier_eV": 0.0, "hole_barrier_eV": 1.18, "work_of_separation_J_per_m2": 2.01, "shortest_distance_across_A": 1.79, "interface_dipole_eV": 3.01}, "standard_errors": {"electron_barrier_eV": 0.2, "hole_barrier_eV": 0.2, "interface_dipole_eV": 0.2}, "definitions": {"electron_barrier_eV": "The substrate's conduction edge less the Fermi level.", "hole_barrier_eV": "The Fermi level less the substrate's valence edge.", "work_of_separation_J_per_m2": "The energy to part the interface into two relaxed slabs, with the film still strained.", "shortest_distance_across_A": "The shortest distance between an atom of the substrate and one of the film.", "interface_dipole_eV": "How far joining raises the film's levels against the substrate's, from where a common vacuum level puts them.", "standard_errors": "Rough allowances for tied endings, a field in a slab, charge in r²SCAN's bands or a semimetal's gap on the k-mesh. They aren't statistical, and leave out the method's own error."}, "search": ["the learned potential PET-MAD, with D3's dispersion, relaxed 32 placings, and has a work of separation of 2.09 J/m² for this one", "Ba₂ZnN₂ ends, before relaxing and in one cell of its face, in Ba₂ZnN₂, Ba₂ZnN₂ at 2.9 Å", "Ru ends, before relaxing and in one cell of its face, in Ru, Ru at 2.1 Å"], "other_endings": [], "bonding": "shortest distance across 1.79 Å (Ru–N, the film's atom first); contacts within 1.17 times their covalent radii and 0.7 Å of both atoms' shortest: Ru–N 9.2 per nm² at 1.79–2.13 Å, Ru–Zn 4.0 per nm² at 2.58–2.73 Å, Ru–Ba 4.0 per nm² at 3.03–3.28 Å", "structure": {"cell_A": [[2.932, 6.457, 0.0], [-8.795, 6.457, 0.0], [0.0, 0.0, 48.0]], "symbols": "Ba Ba Zn N N Ba Ba Zn N N Ba Ba Zn N N Ba Ba Zn N N Ba Ba Zn N N Ba Ba Zn N N Ba Ba Zn N N Ba Ba Zn N N Ba Ba Zn N N Ba Ba Zn N N Ba Ba Zn N N Ba Ba Zn N N Ba Ba Zn N N Ba Ba Zn N N Ba Ba Zn N N Ba Ba Zn N N Ru Ru Ru Ru Ru Ru Ru Ru Ru Ru Ru Ru Ru Ru Ru Ru Ru Ru Ru Ru Ru Ru Ru Ru Ru Ru Ru Ru Ru Ru Ru Ru Ru Ru Ru Ru Ru Ru Ru Ru Ru Ru Ru Ru Ru Ru Ru Ru Ru Ru Ru Ru Ru Ru Ru Ru Ru Ru Ru Ru Ru Ru Ru Ru Ru Ru Ru Ru Ru Ru Ru Ru", "substrate_atoms": 80, "positions_from_the_learned_potential_A": [[-5.86, 10.82, 7.08], [0.0, 2.09, 7.08], [-5.87, 6.45, 7.11], [-5.87, 8.27, 7.22], [-0.02, 4.64, 7.23], [-0.0, 4.46, 10.0], [-5.86, 8.46, 10.0], [2.93, 6.46, 9.91], [-0.01, 1.82, 9.9], [-5.87, 11.09, 9.9], [-5.86, 10.91, 12.91], [-0.0, 2.01, 12.91], [-5.86, 6.46, 12.91], [-5.86, 8.28, 12.91], [-0.0, 4.63, 12.91], [0.0, 4.45, 15.85], [-5.86, 8.46, 15.85], [0.0, 0.0, 15.85], [0.0, 1.82, 15.85], [-5.86, 11.09, 15.85], [-5.86, 10.91, 18.78], [-0.0, 2.01, 18.78], [-5.86, 6.46, 18.78], [-5.86, 8.28, 18.78], [-0.0, 4.63, 18.78], [0.0, 4.45, 21.71], [-5.86, 8.46, 21.71], [0.0, 0.0, 21.71], [-0.0, 1.82, 21.71], [-5.86, 11.09, 21.71], [-5.89, 10.98, 24.79], [0.06, 2.0, 24.47], [-5.81, 6.45, 24.7], [-5.75, 8.29, 24.65], [-0.05, 4.68, 24.74], [-0.4, 3.94, 27.49], [-5.98, 8.21, 27.45], [-8.39, 6.34, 28.11], [0.05, 1.27, 26.92], [-6.44, 10.92, 27.83], [-2.93, 4.37, 7.08], [-2.93, 8.55, 7.08], [-0.01, 6.45, 7.11], [-0.0, 8.27, 7.22], [-5.89, 4.64, 7.23], [-5.87, 4.46, 10.0], [-0.0, 8.46, 10.0], [-2.94, 6.46, 9.91], [-2.94, 8.28, 9.9], [-2.94, 4.64, 9.9], [-2.93, 4.45, 12.91], [-2.93, 8.46, 12.91], [0.0, 6.46, 12.91], [0.0, 8.28, 12.91], [-5.86, 4.63, 12.91], [-5.86, 4.45, 15.85], [-0.0, 8.46, 15.85], [-2.93, 6.46, 15.85], [-2.93, 8.28, 15.85], [-2.93, 4.63, 15.85], [-2.93, 4.45, 18.78], [-2.93, 8.46, 18.78], [0.0, 6.46, 18.78], [0.0, 8.28, 18.78], [-5.86, 4.63, 18.78], [-5.86, 4.45, 21.71], [-0.0, 8.46, 21.71], [-2.93, 6.46, 21.71], [-2.93, 8.28, 21.71], [-2.93, 4.63, 21.71], [-2.93, 4.45, 24.55], [-2.95, 8.44, 24.46], [-0.06, 6.49, 24.61], [-0.06, 8.33, 24.7], [-5.86, 4.62, 24.81], [-5.55, 4.07, 27.56], [0.38, 7.57, 27.48], [-2.9, 6.49, 27.97], [-3.56, 8.11, 29.13], [-3.09, 3.73, 28.93], [1.12, 7.48, 40.92], [0.22, 6.21, 38.86], [1.12, 7.47, 36.71], [0.21, 6.2, 34.61], [1.12, 7.45, 32.5], [0.23, 6.18, 30.42], [-1.57, 3.72, 40.92], [-2.46, 2.44, 38.86], [-1.57, 3.71, 36.71], [-2.46, 2.45, 34.59], [-1.57, 3.73, 32.46], [-2.44, 2.49, 30.37], [-1.32, 6.41, 40.92], [-2.22, 5.13, 38.86], [-1.32, 6.4, 36.71], [-2.23, 5.14, 34.59], [-1.33, 6.41, 32.47], [-2.19, 5.1, 30.17], [-1.08, 9.1, 40.92], [-1.98, 7.82, 38.86], [-1.08, 9.09, 36.71], [-1.98, 7.83, 34.59], [-1.08, 9.07, 32.45], [-1.95, 7.8, 30.32], [-3.76, 5.33, 40.92], [-4.66, 4.06, 38.86], [-3.77, 5.32, 36.71], [-4.66, 4.07, 34.58], [-3.75, 5.34, 32.42], [-4.56, 4.05, 30.38], [-3.52, 8.02, 40.92], [-4.42, 6.75, 38.86], [-3.52, 8.01, 36.71], [-4.42, 6.74, 34.58], [-3.52, 8.0, 32.45], [-4.49, 6.72, 30.28], [-3.28, 10.71, 40.92], [-4.17, 9.44, 38.86], [-3.28, 10.7, 36.71], [-4.17, 9.43, 34.58], [-3.3, 10.72, 32.45], [-4.21, 9.51, 30.35], [-5.96, 6.94, 40.92], [-6.86, 5.67, 38.86], [-5.96, 6.94, 36.71], [-6.87, 5.67, 34.59], [-5.96, 6.92, 32.45], [-6.89, 5.69, 30.32], [-5.72, 9.63, 40.92], [-6.62, 8.36, 38.86], [-5.72, 9.63, 36.71], [-6.61, 8.36, 34.6], [-5.72, 9.66, 32.47], [-6.68, 8.39, 30.46], [-5.47, 12.32, 40.92], [-6.37, 11.05, 38.86], [-5.48, 12.32, 36.71], [-6.37, 11.05, 34.59], [-5.49, 12.28, 32.44], [-6.42, 10.93, 29.62], [0.63, 2.1, 40.92], [-0.27, 0.83, 38.86], [0.63, 2.09, 36.71], [-0.26, 0.81, 34.61], [0.63, 2.09, 32.51], [-0.28, 0.83, 30.41], [0.88, 4.79, 40.92], [-0.02, 3.52, 38.86], [0.88, 4.78, 36.71], [-0.03, 3.52, 34.6], [0.9, 4.8, 32.49], [0.06, 3.49, 30.47]], "relaxed_positions_A": [[-5.86, 10.82, 7.08], [0.0, 2.09, 7.08], [-5.87, 6.45, 7.11], [-5.87, 8.27, 7.22], [-0.02, 4.64, 7.23], [-0.0, 4.46, 10.0], [-5.86, 8.46, 10.0], [2.93, 6.46, 9.91], [-0.01, 1.82, 9.9], [-5.87, 11.09, 9.9], [-5.86, 10.91, 12.91], [0.0, 2.01, 12.91], [-5.86, 6.46, 12.91], [-5.86, 8.28, 12.91], [0.0, 4.63, 12.91], [0.0, 4.45, 15.85], [-5.86, 8.46, 15.85], [0.0, 0.0, 15.85], [0.0, 1.82, 15.85], [-5.86, 11.09, 15.85], [-5.86, 10.91, 18.78], [0.0, 2.01, 18.78], [-5.86, 6.46, 18.78], [-5.86, 8.28, 18.78], [0.0, 4.63, 18.78], [0.0, 4.45, 21.71], [-5.86, 8.46, 21.71], [0.0, 0.0, 21.71], [0.0, 1.82, 21.71], [-5.86, 11.09, 21.71], [-5.89, 11.12, 24.9], [0.1, 2.07, 24.47], [-5.81, 6.48, 24.65], [-5.74, 8.32, 24.6], [-0.02, 4.75, 24.67], [-0.44, 3.86, 27.53], [-5.96, 8.19, 27.44], [-8.36, 6.33, 28.16], [0.09, 1.09, 26.78], [-6.5, 10.91, 27.86], [-2.93, 4.37, 7.08], [-2.93, 8.55, 7.08], [-0.01, 6.45, 7.11], [-0.0, 8.27, 7.22], [-5.89, 4.64, 7.23], [-5.87, 4.46, 10.0], [-0.0, 8.46, 10.0], [-2.94, 6.46, 9.91], [-2.94, 8.28, 9.9], [-2.94, 4.64, 9.9], [-2.93, 4.45, 12.91], [-2.93, 8.46, 12.91], [0.0, 6.46, 12.91], [0.0, 8.28, 12.91], [-5.86, 4.63, 12.91], [-5.86, 4.45, 15.85], [0.0, 8.46, 15.85], [-2.93, 6.46, 15.85], [-2.93, 8.28, 15.85], [-2.93, 4.63, 15.85], [-2.93, 4.45, 18.78], [-2.93, 8.46, 18.78], [0.0, 6.46, 18.78], [0.0, 8.28, 18.78], [-5.86, 4.63, 18.78], [-5.86, 4.45, 21.71], [0.0, 8.46, 21.71], [-2.93, 6.46, 21.71], [-2.93, 8.28, 21.71], [-2.93, 4.63, 21.71], [-2.93, 4.51, 24.58], [-2.96, 8.48, 24.5], [-0.05, 6.55, 24.55], [-0.05, 8.38, 24.61], [-5.86, 4.66, 24.72], [-5.49, 4.07, 27.58], [0.4, 7.5, 27.45], [-2.87, 6.52, 28.0], [-3.57, 8.09, 29.19], [-3.09, 3.67, 28.92], [1.12, 7.47, 40.93], [0.22, 6.2, 38.88], [1.12, 7.46, 36.73], [0.21, 6.19, 34.62], [1.12, 7.43, 32.52], [0.22, 6.18, 30.45], [-1.57, 3.7, 40.93], [-2.47, 2.43, 38.88], [-1.57, 3.69, 36.73], [-2.47, 2.42, 34.59], [-1.58, 3.69, 32.49], [-2.47, 2.47, 30.41], [-1.33, 6.39, 40.93], [-2.22, 5.12, 38.88], [-1.33, 6.39, 36.73], [-2.23, 5.12, 34.6], [-1.33, 6.39, 32.47], [-2.23, 5.05, 30.21], [-1.08, 9.08, 40.93], [-1.98, 7.81, 38.88], [-1.08, 9.08, 36.73], [-1.99, 7.8, 34.59], [-1.08, 9.04, 32.49], [-1.95, 7.76, 30.35], [-3.77, 5.32, 40.93], [-4.67, 4.04, 38.88], [-3.77, 5.31, 36.73], [-4.67, 4.05, 34.59], [-3.76, 5.35, 32.44], [-4.54, 4.01, 30.44], [-3.53, 8.01, 40.93], [-4.42, 6.74, 38.88], [-3.53, 8.0, 36.73], [-4.43, 6.73, 34.58], [-3.53, 8.01, 32.48], [-4.5, 6.68, 30.32], [-3.28, 10.7, 40.93], [-4.18, 9.43, 38.88], [-3.28, 10.69, 36.73], [-4.18, 9.42, 34.6], [-3.31, 10.69, 32.45], [-4.24, 9.51, 30.36], [-5.97, 6.93, 40.93], [-6.87, 5.66, 38.88], [-5.97, 6.92, 36.73], [-6.86, 5.66, 34.58], [-5.96, 6.9, 32.44], [-6.92, 5.66, 30.34], [-5.72, 9.62, 40.93], [-6.62, 8.35, 38.88], [-5.72, 9.61, 36.73], [-6.62, 8.33, 34.62], [-5.73, 9.63, 32.49], [-6.71, 8.39, 30.47], [-5.48, 12.31, 40.93], [-6.38, 11.04, 38.88], [-5.48, 12.3, 36.73], [-6.38, 11.02, 34.58], [-5.49, 12.27, 32.48], [-6.41, 10.89, 29.65], [0.63, 2.09, 40.93], [-0.27, 0.82, 38.88], [0.63, 2.08, 36.73], [-0.27, 0.8, 34.62], [0.61, 2.07, 32.51], [-0.3, 0.79, 30.45], [0.87, 4.78, 40.93], [-0.03, 3.51, 38.88], [0.87, 4.77, 36.73], [-0.03, 3.5, 34.6], [0.87, 4.78, 32.51], [0.05, 3.48, 30.49]], "largest_force_eV_per_A": 0.053}, "notes_on_the_results": {"warnings": ["The Fermi level has reached r²SCAN's own conduction band, whose carriers hold it back, so the barriers are less sure. The edges are read just behind the relaxed atoms.", "The joined cell has rearranged, moving an atom of N in Ba₂ZnN₂ by 1.7 Å, and another search could end elsewhere.", "The crystals have begun to react or mix, and the values include that. These atoms have lost at least half of their shortest bonds to their own crystal, and are bonded to the other: 1 Zn of Ba₂ZnN₂ (from N to Ru) and 1 N of Ba₂ZnN₂ (from Zn to Ru)."]}, "run_times": ["structure search with the learned potential PET-MAD and D3 (152 atoms): 363 s on 16 vCPUs (AMD EPYC).", "r²SCAN+rVV10 potentials and edges of a bulk crystal in our DFT code (5 atoms): 5 s on 16 vCPUs (AMD EPYC).", "HSE06 band edges of a bulk crystal in our DFT code (5 atoms): 9 s on 16 vCPUs (Intel Xeon).", "r²SCAN+rVV10 relaxation of a slab in our DFT code, 3 runs (72 to 152 atoms): 37 to 495 s each on 16 vCPUs (AMD EPYC, Intel Xeon).", "r²SCAN+rVV10 single point of a slab in our DFT code (152 atoms): 250 s on 60 vCPUs (AMD EPYC).", "r²SCAN+rVV10 single point of a slab in our DFT code, 2 runs (72 to 80 atoms): 35 to 157 s each on 16 vCPUs (AMD EPYC)."]}